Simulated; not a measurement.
{"formula": "Ba2Cu12Zn5", "space_group": "R-3m", "property": "plasma frequency and Fermi velocity", "method": {"name": "r²SCAN", "program": "The DFT code and BoltzTraP2 26.3.1", "known_error": "In our tests on 28 metals, its plasma frequencies missed the measured ones by 13% in the median and were mostly too high, most of all in the magnets Fe and FeSn, at 1.7 and 2.6 times the measured."}, "notes": ["BoltzTraP2 interpolated the bands from 4879 irreducible k-points. The sums over the Fermi surface are at 300 K, without spin–orbit coupling. The plasma frequency is Drude's, unscreened. All electrons are taken to have one mean free path λ, which isn't calculated. Correlations that make electrons heavier are left out."], "values": {"plasma_frequency_eV": 4.36, "rms_fermi_velocity_1e5_m_per_s": 4.79, "resistivity_times_mean_free_path_1e-16_ohm_m2": 13.5, "lowest_plasma_frequency_eV": 4.13, "highest_plasma_frequency_eV": 4.77, "resistivity_times_mean_free_path_along_best_axis_1e-16_ohm_m2": 11.8, "resistivity_times_mean_free_path_along_worst_axis_1e-16_ohm_m2": 14.5}, "structure": {"cell": {"a": 8.94, "c": 12.733}, "sites": [["Ba", "6c", 0, 0, 0.3585], ["Cu", "18f", 0.2834, 0, 0], ["Cu", "18h", 0.1569, 0.8431, 0.1753], ["Zn", "6c", 0, 0, 0.0977], ["Zn", "9d", 0.5, 0, 0.5]], "relaxed_in": "r²SCAN", "starting_structure": "a guess, made by putting other elements into a known structure and scaling its cell"}, "ground_state": {"method": "r²SCAN", "program": "dft", "energy_above_hull_meV_per_atom": 98, "magnetic_order": "none"}, "notes_on_the_results": {"notes": ["The plasma frequency is 4.13 eV in the ab plane and 4.77 along c, with a root mean square of 4.36. On their own k-mesh, these sums have 0.49 states per eV and atom at the Fermi level.", "The resistivity times λ is 14.5 × 10⁻¹⁶ Ω m² in the ab plane and 11.8 along c, with a harmonic mean of 13.5."]}, "run_times": {"this_property": ["r²SCAN single point with band energies, 23 runs (19 atoms, 175 k-points): from 16 s (bands at 44 k-points) to 5.2 min (bands at 448 k-points) on 16 vCPUs (Intel Xeon), summing to 45 min.", "BoltzTraP2, band interpolation and Boltzmann transport, 5 runs (19 atoms, 10 bands): from 3 s (98 irreducible k-points) to 27 s (1,794 irreducible k-points) on 4 vCPUs (AMD EPYC), summing to 44 s.", "BoltzTraP2, band interpolation and Boltzmann transport (19 atoms, 10 bands, 4,879 irreducible k-points): 91 s on 32 vCPUs (Intel Xeon).", "Together these used 13 vCPU-hours."]}}